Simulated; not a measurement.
{"material": "I4/m Ti₅Se₄(110) on P2/c ScTaO₄(010)", "family": "metals on semiconductors and insulators", "design": {"substrate": "ScTaO4", "film": "Ti5Se4", "fit": 1}, "method": "One abrupt interface between two stoichiometric slabs in vacuum, at 0 K, with the film strained to the substrate. Indices are on the axes of each space group's standard setting. Each crystal was relaxed beforehand in r²SCAN+rVV10 in VASP. The learned potential PET-MAD ranked its faces and endings, and with D3 chose the arrangement, and but for magnetic metals and some other magnets set the film's thinning and inner displacements and each slab's far face, which DFT holds as they are. r²SCAN+rVV10 in our DFT code (PAW, 480 eV, dipole correction) relaxed up to 6 Å on each side of the interface, and the same atoms of each slab alone, for up to three pairs of endings. The values are those of the pair with the highest work of separation less the cost of its two cuts, which is the potential's less what the bare slabs gain in DFT. Band edges are those of the unstrained bulk crystals in HSE06, plus any spin–orbit shift from r²SCAN in VASP, lined up by the atoms' potentials in each slab's middle, and followed to the interface along any field there.", "check_against_measurements": {"summary": "The barriers were compared with published measurements on 249 pairs, whatever face was measured and with a pair's two barriers related by its measured gap, and were 0.45 eV off for electrons and 0.53 for holes (root mean square), with the largest misses on wide gaps. Their differences between two substrates under one metal beat predicting none, though for electrons only narrowly without the gaps of over 5 eV, but those between two metals on one substrate didn't: they were 0.44 eV off against 0.38, though 70% of those measured at 0.2 eV or more had the right sign. The works were compared with those of 62 pairs, mostly from liquid drops on ceramics or glass and then raised by 28% (the median by which the solid metals' calculated surface energies exceed their liquids' measured surface tensions), and were 0.76 J/m² too high on average, most of all on nitrides, SiC and diamond, and their differences were worse than predicting none (1.04 against 0.54 J/m²). The dipole is unchecked. Where two metals' barriers were calculated to differ by 0.65 eV or more, the measured difference was typically a third of that, so a ranking of metals is the calculation's, and may not hold in real contacts. The 25 electron barriers that were calculated at 0.6 eV or less, with 1.5 eV or more for holes, were 0.5 eV too low on average. About a fifth of the library was added after this comparison: most of its magnets, ordered alloys and semimetals, every crystal of over 24 atoms, and those with Pr, Nd or a noble gas. Eleven electron barriers with those metals, seven of them Cr's, were then 0.77 eV off, or 0.43 without Cr on BN, which was 2.2 eV too low. Three more were stopped unfinished.", "properties": {"electron barrier": {"bar": "missed, with an error in a change of substrate of 0.63 eV, against a bar of 0.40 and 1.31 for predicting no change", "least_change_taken_as_resolved": "0.65 eV"}, "hole barrier": {"bar": "missed, with an error in a change of substrate of 0.80 eV, against a bar of 0.40 and 1.71 for predicting no change", "least_change_taken_as_resolved": "0.8 eV"}}, "failed": {"a barrier's change between two metals on one substrate": "an error of 0.44 eV, against a bar of 0.40 and 0.38 for predicting no change", "work of separation": "an error in a change of 1.04 J/m², against a bar of 0.45 and 0.54 for predicting no change"}}, "known_limit": "Against measurements of liquid metals on crystals with a gap, this method's works of separation did worse than predicting no change. They are those of ideal, clean faces, and can be many times the measured ones, above all on diamond, SiC and nitrides.", "warnings": ["Nothing tests how far the two crystals would react in time, or whether this interface could be grown. Other faces, endings or oxygen contents can give very different values."], "substrate": {"formula": "ScTaO4", "space_group": "P2/c", "lattice_lengths_A": [4.803, 5.675, 5.108], "face": "(010)", "cells_in_the_ending": 1, "outer_planes_before_relaxing": "O₂, Sc at 0.4 Å, Ta at 1.2 Å, O₂ at 1.6 Å", "on_the_relaxed_bare_face": "each element's outermost atom lies at a depth of 0.0 Å for O, 0.6 Å for Sc and 1.1 Å for Ta", "hse06_gap_eV": 5.79, "r2scan_rvv10_gap_without_spin_orbit_coupling_eV": 4.66, "spin_orbit_coupling_included": true, "bare_ionisation_energy_eV": 8.11, "bare_electron_affinity_eV": 2.32}, "film": {"formula": "Ti5Se4", "space_group": "I4/m", "lattice_lengths_A": [9.658, 9.658, 3.485], "face": "(110)", "cells_in_the_ending": 1, "outer_planes_before_relaxing": "TiSe, Se at 0.8 Å, Ti at 1.8 Å, Ti at 2.3 Å", "on_the_relaxed_bare_face": "each element's outermost atom lies at a depth of 0.0 Å for Se and 0.3 Å for Ti", "note": "The lattice lengths are the unstrained crystal's, and the bare levels the strained film's.", "bare_work_function_eV": 3.64}, "fit": "3 cells of Ti₅Se₄(110) on 3 of ScTaO₄(010), with [1-1-1] along [10-1], in 73.6 Å² and 198 atoms; the film is strained by +3.2% and −0.2% in the plane and −0.8% along its normal", "values": {"electron_barrier_eV": 1.22, "hole_barrier_eV": 4.58, "work_of_separation_J_per_m2": 0.98, "shortest_distance_across_A": 2.0, "interface_dipole_eV": 0.11}, "standard_errors": {}, "definitions": {"electron_barrier_eV": "The substrate's conduction edge less the Fermi level.", "hole_barrier_eV": "The Fermi level less the substrate's valence edge.", "work_of_separation_J_per_m2": "The energy to part the interface into two relaxed slabs, with the film still strained.", "shortest_distance_across_A": "The shortest distance between an atom of the substrate and one of the film.", "interface_dipole_eV": "How far joining raises the film's levels against the substrate's, from where a common vacuum level puts them."}, "search": ["the learned potential PET-MAD, with D3's dispersion, relaxed 32 placings, and has a work of separation of 1.07 J/m² for this one", "ScTaO₄ ends, before relaxing and in one cell of its face, in O₂, Sc at 0.4 Å, Ta at 1.2 Å, O₂ at 1.6 Å", "Ti₅Se₄ ends, before relaxing and in one cell of its face, in TiSe, Se at 0.8 Å, Ti at 1.8 Å, Ti at 2.3 Å"], "other_endings": [], "bonding": "shortest distance across 2.00 Å (Ti–O, the film's atom first); contacts within 1.17 times their covalent radii and 0.7 Å of both atoms' shortest: Ti–O 5.4 per nm² at 2.00–2.18 Å, Se–Sc 4.1 per nm² at 2.69–3.32 Å, Se–Ta 1.4 per nm² at 3.26 Å", "structure": {"cell_A": [[4.933, 5.107, 0.0], [-9.477, 5.107, 0.0], [0.0, 0.0, 48.0]], "symbols": "O O Sc Ta O O O O Ta Sc O O O O Sc Ta O O O O Ta Sc O O O O Sc Ta O O O O Ta Sc O O O O Sc Ta O O O O Ta Sc O O O O Sc Ta O O O O Ta Sc O O O O Sc Ta O O O O Ta Sc O O O O Sc Ta O O O O Ta Sc O O O O Sc Ta O O O O Ta Sc O O O O Sc Ta O O O O Ta Sc O O O O Sc Ta O O O O Ta Sc O O O O Sc Ta O O O O Ta Sc O O O O Sc Ta O O O O Ta Sc O O Se Ti Se Ti Ti Ti Se Ti Se Se Ti Se Ti Ti Ti Se Ti Se Se Ti Se Ti Ti Ti Se Ti Se Se Ti Se Ti Ti Ti Se Ti Se Se Ti Se Ti Ti Ti Se Ti Se Se Ti Se Ti Ti Ti Se Ti Se", "substrate_atoms": 144, "positions_from_the_learned_potential_A": [[-3.38, 7.39, 6.74], [-1.11, 5.39, 6.74], [-4.71, 3.84, 7.35], [-2.25, 6.39, 7.83], [-8.17, 4.84, 8.36], [-1.13, 7.94, 8.36], [-1.2, 5.4, 9.51], [-3.28, 7.38, 9.51], [-7.11, 3.83, 9.97], [0.16, 6.38, 10.73], [-0.93, 8.13, 11.13], [-8.35, 4.64, 11.13], [-3.49, 7.18, 12.4], [-0.99, 5.59, 12.4], [-4.71, 3.83, 12.76], [-2.24, 6.38, 13.58], [-8.13, 4.78, 13.99], [-1.15, 7.99, 13.99], [-1.22, 5.43, 15.19], [-3.26, 7.33, 15.19], [-7.11, 3.83, 15.6], [0.16, 6.38, 16.42], [-0.93, 8.14, 16.78], [-8.35, 4.62, 16.78], [-3.49, 7.18, 18.08], [-0.99, 5.59, 18.08], [-4.71, 3.83, 18.43], [-2.24, 6.38, 19.26], [-8.13, 4.78, 19.67], [-1.15, 7.99, 19.67], [-1.22, 5.43, 20.86], [-3.26, 7.33, 20.86], [-7.11, 3.83, 21.27], [0.16, 6.38, 22.1], [-0.93, 8.14, 22.45], [-8.35, 4.62, 22.45], [-3.49, 7.17, 23.8], [-1.0, 5.58, 23.82], [-4.71, 3.83, 24.07], [-2.25, 6.39, 24.95], [-8.11, 4.79, 25.38], [-1.16, 7.98, 25.36], [-1.31, 5.4, 26.65], [-3.23, 7.41, 26.65], [-7.04, 3.91, 26.98], [0.21, 6.29, 27.55], [-5.69, 3.06, 28.01], [-8.09, 5.06, 28.14], [1.29, 2.29, 6.74], [-5.92, 5.39, 6.74], [-4.58, 8.94, 7.35], [-7.05, 6.39, 7.83], [1.44, 4.84, 8.36], [-5.93, 7.94, 8.36], [-6.01, 5.4, 9.51], [1.39, 2.27, 9.51], [2.5, 3.83, 9.97], [-4.64, 6.38, 10.73], [-5.73, 8.13, 11.13], [1.25, 4.64, 11.13], [1.19, 2.07, 12.4], [-5.8, 5.59, 12.4], [-4.58, 8.94, 12.76], [-7.04, 6.38, 13.58], [1.48, 4.78, 13.99], [-5.95, 7.99, 13.99], [-6.02, 5.43, 15.19], [1.41, 2.23, 15.19], [2.5, 3.83, 15.6], [-4.64, 6.38, 16.42], [-5.73, 8.14, 16.78], [1.25, 4.62, 16.78], [1.19, 2.07, 18.08], [-5.8, 5.59, 18.08], [-4.58, 8.94, 18.43], [-7.04, 6.38, 19.26], [1.48, 4.78, 19.67], [-5.95, 7.99, 19.67], [-6.02, 5.43, 20.86], [1.41, 2.23, 20.86], [2.5, 3.83, 21.27], [-4.64, 6.38, 22.1], [-5.73, 8.14, 22.45], [1.25, 4.62, 22.45], [1.18, 2.08, 23.72], [-5.8, 5.56, 23.71], [-4.57, 8.95, 24.07], [-7.03, 6.39, 24.85], [1.45, 4.84, 25.3], [-5.95, 7.97, 25.28], [-5.93, 5.45, 26.46], [1.36, 2.26, 26.42], [2.5, 3.79, 26.93], [-4.64, 6.43, 27.63], [-5.86, 7.92, 28.04], [1.22, 4.61, 27.98], [-3.51, 2.29, 6.74], [3.69, 5.39, 6.74], [0.09, 3.84, 7.35], [2.55, 6.39, 7.83], [-3.36, 4.84, 8.36], [-1.26, 2.83, 8.36], [3.6, 5.4, 9.51], [-3.41, 2.27, 9.51], [-2.3, 3.83, 9.97], [0.03, 1.28, 10.73], [-1.06, 3.02, 11.13], [-3.55, 4.64, 11.13], [-3.62, 2.07, 12.4], [3.81, 5.59, 12.4], [0.1, 3.83, 12.76], [-2.37, 1.28, 13.58], [-3.33, 4.78, 13.99], [-1.28, 2.88, 13.99], [3.59, 5.43, 15.19], [-3.39, 2.23, 15.19], [-2.3, 3.83, 15.6], [0.03, 1.28, 16.42], [-1.06, 3.04, 16.78], [-3.55, 4.62, 16.78], [-3.62, 2.07, 18.08], [3.81, 5.59, 18.08], [0.1, 3.83, 18.43], [-2.37, 1.28, 19.26], [-3.33, 4.78, 19.67], [-1.28, 2.88, 19.67], [3.59, 5.43, 20.86], [-3.39, 2.23, 20.86], [-2.3, 3.83, 21.27], [0.03, 1.28, 22.1], [-1.06, 3.04, 22.45], [-3.55, 4.62, 22.45], [-3.6, 2.1, 23.73], [3.83, 5.6, 23.76], [0.1, 3.81, 24.09], [-2.37, 1.28, 24.88], [-3.36, 4.8, 25.41], [-1.26, 2.86, 25.45], [3.59, 5.39, 26.5], [-3.44, 2.24, 26.48], [-2.41, 3.81, 27.02], [-0.02, 1.34, 27.5], [-1.35, 2.77, 28.26], [-3.64, 4.66, 28.22], [-4.32, 4.72, 41.26], [-6.8, 3.95, 40.94], [-1.17, 6.6, 40.5], [-2.36, 4.56, 39.51], [-5.02, 3.47, 39.0], [-2.72, 7.5, 38.6], [-3.92, 5.44, 37.6], [-3.23, 2.98, 36.89], [-0.79, 7.28, 36.8], [-2.75, 3.86, 34.53], [-5.24, 3.05, 34.42], [-2.81, 7.42, 33.77], [-4.02, 5.37, 32.73], [-3.48, 2.61, 32.33], [-1.19, 6.61, 31.93], [-2.37, 4.56, 30.94], [-4.83, 3.8, 29.82], [-2.48, 7.99, 30.21], [-7.48, 6.42, 41.26], [-0.48, 0.54, 40.94], [-4.33, 8.3, 40.5], [-5.52, 6.26, 39.51], [-8.17, 5.17, 39.0], [3.6, 4.1, 38.6], [-7.08, 7.15, 37.6], [-6.39, 4.69, 36.89], [-3.95, 8.98, 36.8], [-5.93, 5.54, 34.51], [-8.42, 4.76, 34.45], [3.53, 4.0, 33.78], [-7.1, 7.01, 32.7], [-6.59, 4.27, 32.28], [-4.39, 8.33, 31.89], [-5.51, 6.2, 30.73], [-7.97, 5.4, 30.21], [3.9, 4.81, 30.12], [-1.16, 3.02, 41.26], [-3.64, 2.25, 40.94], [1.99, 4.9, 40.5], [0.8, 2.85, 39.51], [-1.86, 1.76, 39.0], [0.44, 5.8, 38.6], [-0.76, 3.74, 37.6], [-0.07, 1.28, 36.89], [2.37, 5.58, 36.8], [0.43, 2.17, 34.53], [-2.06, 1.35, 34.45], [0.4, 5.7, 33.76], [-0.78, 3.61, 32.74], [-0.28, 0.88, 32.34], [2.02, 4.91, 31.89], [0.85, 2.82, 30.81], [-1.66, 2.2, 30.26], [0.78, 6.44, 30.18]], "relaxed_positions_A": [[-3.38, 7.39, 6.74], [-1.11, 5.39, 6.74], [-4.71, 3.84, 7.35], [-2.25, 6.39, 7.83], [-8.17, 4.84, 8.36], [-1.13, 7.94, 8.36], [-1.2, 5.4, 9.51], [-3.28, 7.38, 9.51], [-7.11, 3.83, 9.97], [0.16, 6.38, 10.73], [-0.93, 8.13, 11.13], [-8.35, 4.64, 11.13], [-3.49, 7.18, 12.4], [-0.99, 5.59, 12.4], [-4.71, 3.83, 12.76], [-2.24, 6.38, 13.58], [-8.13, 4.78, 13.99], [-1.15, 7.99, 13.99], [-1.22, 5.43, 15.19], [-3.26, 7.33, 15.19], [-7.11, 3.83, 15.6], [0.16, 6.38, 16.42], [-0.93, 8.14, 16.78], [-8.35, 4.62, 16.78], [-3.49, 7.18, 18.08], [-0.99, 5.59, 18.08], [-4.71, 3.83, 18.43], [-2.24, 6.38, 19.26], [-8.13, 4.78, 19.67], [-1.15, 7.99, 19.67], [-1.22, 5.43, 20.86], [-3.26, 7.33, 20.86], [-7.11, 3.83, 21.27], [0.16, 6.38, 22.1], [-0.93, 8.14, 22.45], [-8.35, 4.62, 22.45], [-3.49, 7.17, 23.79], [-1.0, 5.6, 23.82], [-4.72, 3.84, 24.11], [-2.24, 6.44, 24.99], [-8.1, 4.79, 25.35], [-1.16, 8.0, 25.35], [-1.3, 5.37, 26.62], [-3.21, 7.4, 26.68], [-7.0, 3.94, 27.1], [0.25, 6.21, 27.54], [-5.63, 2.89, 27.95], [-8.28, 5.1, 28.01], [1.29, 2.29, 6.74], [-5.92, 5.39, 6.74], [-4.58, 8.94, 7.35], [-7.05, 6.39, 7.83], [1.44, 4.84, 8.36], [-5.93, 7.94, 8.36], [-6.01, 5.4, 9.51], [1.39, 2.27, 9.51], [2.5, 3.83, 9.97], [-4.64, 6.38, 10.73], [-5.73, 8.13, 11.13], [1.25, 4.64, 11.13], [1.19, 2.07, 12.4], [-5.8, 5.59, 12.4], [-4.58, 8.94, 12.76], [-7.04, 6.38, 13.58], [1.48, 4.78, 13.99], [-5.95, 7.99, 13.99], [-6.02, 5.43, 15.19], [1.41, 2.23, 15.19], [2.5, 3.83, 15.6], [-4.64, 6.38, 16.42], [-5.73, 8.14, 16.78], [1.25, 4.62, 16.78], [1.19, 2.07, 18.08], [-5.8, 5.59, 18.08], [-4.58, 8.94, 18.43], [-7.04, 6.38, 19.26], [1.48, 4.78, 19.67], [-5.95, 7.99, 19.67], [-6.02, 5.43, 20.86], [1.41, 2.23, 20.86], [2.5, 3.83, 21.27], [-4.64, 6.38, 22.1], [-5.73, 8.14, 22.45], [1.25, 4.62, 22.45], [1.19, 2.08, 23.69], [-5.79, 5.56, 23.69], [-4.55, 8.94, 24.12], [-7.04, 6.36, 24.85], [1.43, 4.83, 25.28], [-5.93, 7.96, 25.27], [-5.93, 5.45, 26.45], [1.38, 2.25, 26.37], [2.52, 3.76, 26.93], [-4.66, 6.42, 27.69], [-5.91, 7.89, 28.08], [1.21, 4.49, 27.98], [-3.51, 2.29, 6.74], [3.69, 5.39, 6.74], [0.09, 3.84, 7.35], [2.55, 6.39, 7.83], [-3.36, 4.84, 8.36], [-1.26, 2.83, 8.36], [3.6, 5.4, 9.51], [-3.41, 2.27, 9.51], [-2.3, 3.83, 9.97], [0.03, 1.28, 10.73], [-1.06, 3.02, 11.13], [-3.55, 4.64, 11.13], [-3.62, 2.07, 12.4], [3.81, 5.59, 12.4], [0.1, 3.83, 12.76], [-2.37, 1.28, 13.58], [-3.33, 4.78, 13.99], [-1.28, 2.88, 13.99], [3.59, 5.43, 15.19], [-3.39, 2.23, 15.19], [-2.3, 3.83, 15.6], [0.03, 1.28, 16.42], [-1.06, 3.04, 16.78], [-3.55, 4.62, 16.78], [-3.62, 2.07, 18.08], [3.81, 5.59, 18.08], [0.1, 3.83, 18.43], [-2.37, 1.28, 19.26], [-3.33, 4.78, 19.67], [-1.28, 2.88, 19.67], [3.59, 5.43, 20.86], [-3.39, 2.23, 20.86], [-2.3, 3.83, 21.27], [0.03, 1.28, 22.1], [-1.06, 3.04, 22.45], [-3.55, 4.62, 22.45], [-3.6, 2.11, 23.71], [3.83, 5.59, 23.73], [0.08, 3.81, 24.12], [-2.38, 1.27, 24.87], [-3.38, 4.8, 25.38], [-1.23, 2.81, 25.46], [3.57, 5.38, 26.48], [-3.43, 2.21, 26.45], [-2.46, 3.84, 26.99], [-0.1, 1.47, 27.42], [-1.42, 2.85, 28.27], [-3.67, 4.63, 28.22], [-4.26, 4.67, 41.26], [-6.74, 3.9, 40.94], [-1.11, 6.55, 40.5], [-2.3, 4.51, 39.51], [-4.96, 3.42, 39.0], [-2.66, 7.46, 38.6], [-3.86, 5.4, 37.6], [-3.17, 2.94, 36.89], [-0.73, 7.24, 36.8], [-2.66, 3.83, 34.52], [-5.17, 3.02, 34.43], [-2.71, 7.39, 33.71], [-3.93, 5.3, 32.75], [-3.42, 2.61, 32.3], [-1.07, 6.6, 31.82], [-2.28, 4.53, 30.95], [-5.12, 3.87, 29.65], [-2.53, 7.92, 30.12], [-7.42, 6.37, 41.26], [-0.42, 0.5, 40.94], [-4.26, 8.26, 40.5], [-5.46, 6.21, 39.51], [-8.11, 5.12, 39.0], [3.66, 4.05, 38.6], [-7.02, 7.1, 37.6], [-6.33, 4.64, 36.89], [-3.89, 8.94, 36.8], [-5.86, 5.52, 34.49], [-8.33, 4.72, 34.44], [3.61, 4.01, 33.77], [-7.04, 7.03, 32.68], [-6.55, 4.23, 32.21], [-4.34, 8.34, 31.86], [-5.41, 6.19, 30.82], [-7.71, 5.35, 29.91], [4.0, 4.85, 30.13], [-1.1, 2.97, 41.26], [-3.58, 2.2, 40.94], [2.05, 4.85, 40.5], [0.86, 2.81, 39.51], [-1.8, 1.72, 39.0], [0.5, 5.76, 38.6], [-0.7, 3.69, 37.6], [-0.01, 1.24, 36.89], [2.43, 5.53, 36.8], [0.5, 2.13, 34.54], [-2.0, 1.33, 34.46], [0.47, 5.71, 33.74], [-0.65, 3.6, 32.72], [-0.15, 0.86, 32.32], [2.06, 4.86, 31.89], [0.95, 2.76, 30.78], [-1.51, 2.2, 30.21], [0.91, 6.48, 30.14]], "largest_force_eV_per_A": 0.061}, "run_times": ["structure search with the learned potential PET-MAD and D3 (198 atoms): 341 s on 16 vCPUs (AMD EPYC).", "r²SCAN+rVV10 potentials and edges of a bulk crystal in our DFT code (12 atoms): 5 s on 16 vCPUs (AMD EPYC).", "HSE06 band edges of a bulk crystal in our DFT code (12 atoms): 11 s on 16 vCPUs (AMD EPYC).", "r²SCAN+rVV10 relaxation of a slab in our DFT code, 3 runs (54 to 198 atoms): 53 to 2,089 s each on 16 vCPUs (AMD EPYC, Intel Xeon).", "r²SCAN+rVV10 single point of a slab in our DFT code (198 atoms): 440 s on 60 vCPUs (Intel Xeon).", "r²SCAN+rVV10 single point of a slab in our DFT code, 2 runs (54 to 144 atoms): 138 to 178 s each on 16 vCPUs (AMD EPYC, Intel Xeon)."]}